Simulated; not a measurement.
{"formula": "In2Se5", "space_group": "Cc", "property": "dielectric response", "method": {"name": "r²SCAN perturbation theory for the field, and r²SCAN+rVV10 finite displacements for the vibrations, at 0 K", "program": "dft", "known_error": "In our tests against measurements, in r²SCAN, electronic permittivities of main-group and closed-shell compounds were typically 4% too high (65 crystals), and static ones under 20 were 4% off (85, mostly measured at room temperature)."}, "notes": ["In our tests on crystals that have gaps under 1.5 eV and no Pb or Bi, the electronic permittivity was up to 40% off.", "The indices and the reflectance, at normal incidence, hold well below the gap and above the vibrations, and the polarisability is by Clausius and Mossotti's relation. A single permittivity is a mean over directions, and the single index and the reflectance follow from the mean electronic permittivity. The principal indices are listed lowest first, and the birefringence is their spread.", "Tensors have x along a and y in the plane of a and b, and a Born tensor is that of the atom at its site's listed position, with a row for each direction of the field. An element's sites are numbered in the structure's order.", "The listed frequencies are harmonic, at Γ and transverse, with each degenerate set given once. Stability away from Γ wasn't calculated.", "The static permittivity is for a cell that keeps its shape, so it leaves out any part from a piezoelectric strain.", "The remaining notes are on the crystal's structure and ground state.", "The gap in r²SCAN+rVV10 is typically 20 to 30% too narrow, by our tests."], "structure": {"cell": {"a": 4.091, "b": 15.516, "c": 12.247, "beta": 93.76}, "sites": [["In", "4a", 0, -0.0025, 0], ["In", "4a", 0.0418, 0.3797, 0.1914], ["Se", "4a", 0.0438, 0.0156, 0.7234], ["Se", "4a", 0.0786, 0.311, 0.6002], ["Se", "4a", 0.405, 0.3442, 0.4496], ["Se", "4a", 0.4629, 0.2765, 0.7476], ["Se", "4a", 0.4907, 0.1058, 0.4704]], "relaxed_in": "r²SCAN+rVV10", "starting_structure": "a guess, made by putting other elements into another crystal's structure, and relaxing or resizing it with learned potentials"}, "values": {"static_permittivity": 12.8, "electronic_permittivity": 7.71, "ionic_permittivity": 5.09, "refractive_index": 2.78, "principal_refractive_indices": [2.71, 2.766, 2.853], "birefringence": 0.143, "reflectance_below_the_gap": 0.221, "electronic_polarisability_Å3_per_formula_unit": 32.0, "static_permittivity_tensor": [[14.4, 0, 0.5], [0, 9.77, 0], [0.5, 0, 14.3]], "electronic_permittivity_tensor": [[8.09, 0, 0.14], [0, 7.34, 0], [0.14, 0, 7.69]], "born_charges_e": [{"site": "In1", "mean": 2.94, "tensor": [[3.06, -0.06, -0.02], [-0.01, 2.82, -1.06], [-0.06, -0.26, 2.92]]}, {"site": "In2", "mean": 2.74, "tensor": [[3.1, -0.15, 0.17], [0.02, 2.6, -0.91], [0.16, 0.21, 2.53]]}, {"site": "Se1", "mean": -2.09, "tensor": [[-2.42, 0.01, 0.04], [-0.03, -1.35, -0.58], [0.1, 0.03, -2.48]]}, {"site": "Se2", "mean": 0.94, "tensor": [[2.21, 0.05, -0.09], [0.14, -0.63, -0.85], [-0.27, -0.32, 1.23]]}, {"site": "Se3", "mean": -1.53, "tensor": [[-1.72, -0.2, -0.05], [-0.28, -1.19, 0.01], [0.01, -0.01, -1.68]]}, {"site": "Se4", "mean": -1.21, "tensor": [[-1.79, -0.12, 0], [-0.04, -0.89, -0.05], [0.08, 0.16, -0.96]]}, {"site": "Se5", "mean": -1.79, "tensor": [[-2.44, -0.04, -0.05], [0.06, -1.36, -0.68], [-0.02, -0.06, -1.56]]}], "infrared_active_frequencies_cm-1": [25, 28, 38, 41, 42, 46, 50, 51, 58, 64, 65, 80, 87, 91, 91, 107, 108, 119, 124, 140, 149, 152, 153, 173, 173, 174, 176, 184, 185, 187, 196, 220, 223, 229, 230, 245, 246, 248, 250], "permittivity_that_each_adds": [0.04, 0.0, 0.36, 0.03, 0.99, 0.01, 0.59, 0.01, 0.07, 0.03, 0.01, 0.04, 0.0, 0.09, 0.11, 0.02, 0.04, 0.0, 0.27, 0.58, 0.13, 0.0, 0.14, 0.0, 0.69, 0.0, 0.05, 0.18, 0.01, 0.2, 0.01, 0.08, 0.03, 0.04, 0.15, 0.01, 0.03, 0.01, 0.03], "other_optical_frequencies_cm-1": [], "highest_polar_longitudinal_frequency_cm-1": 253}, "ground_state": {"method": "r²SCAN+rVV10", "program": "dft", "energy_above_hull_meV_per_atom": 19, "magnetic_order": "none"}, "notes_on_the_results": {"notes": ["Light that passes straight through the layers has indices of 2.710 and 2.845, which differ by 0.135.", "For a field straight across the layers the static permittivity is 14.3. Of the 5.09 that the ions add to the mean permittivity, 0.99 comes from the vibration at 42 cm⁻¹ (kinetic energy 71% Se and 29% In), 0.69 from that at 173 cm⁻¹ (65% Se and 35% In) and 0.59 from that at 50 cm⁻¹ (65% Se and 35% In). The lowest vibration that adds 0.1 or more is at 38 cm⁻¹ (54% Se and 46% In), and adds 0.36. The polar vibrations' mean frequency, weighted by what each adds and taken over inverse squares, is 64 cm⁻¹. That leaves out those under 38 cm⁻¹, which together add only 0.04.", "The lowest optical vibration's kinetic energy is 62% Se and 38% In, and the highest one's 75% Se and 25% In.", "The remaining notes are on the crystal's structure and ground state.", "An estimate puts this formula's other structure higher. It rests on a stored DFT result in the DFT code's r²SCAN, shifted by a fit to the scale of the DFT code's r²SCAN+rVV10. Only the shift depends on a structure that a learned potential relaxed."]}, "run_times": {"this_property": ["r²SCAN+rVV10 finite-difference Γ-point phonons with their ground state (14 atoms, 45 k-points): 5.7 min on 16 vCPUs (AMD EPYC).", "r²SCAN DFPT permittivity and Born charges with their ground state (14 atoms, 45 k-points, further k-points of its own for the field's response): 1.7 min on 16 vCPUs (AMD EPYC).", "Together these used 2.0 vCPU-hours."]}}